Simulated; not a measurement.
{"property": "how strain changes a point defect's energies", "host": "α-Al2O3", "formula": "Al2O3", "defect": "Cl on a site of O paired with Zn on a site of Al", "symbol": "Cl_O–Zn_Al", "method": "Plane-wave PAW DFT, in a supercell of 190 sites with one k-point away from Γ, Gaussian smearing of 0.01 eV and no symmetry, at 0 K and without vibrations, dispersion or spin–orbit coupling. Each charge starts from its own lowest site, structure and spin, which a search of many sites, rebonded shapes and random moves had found in r²SCAN and HSE06, without strain and with an older build. HSE06 relaxed the atoms to 0.005 eV/Å without strain, and to 0.01 at each strain of the series. DD-r²SCAN and r²SCAN each moved the atoms again, without strain. Each method has its own lattice and elastic constants, and its cutoff's middle is 510 eV in HSE06, 570 eV in DD-r²SCAN and 570 eV in r²SCAN. DD-r²SCAN is a dielectric-dependent global hybrid on r²SCAN, whose 32.2% of exact exchange is the inverse of r²SCAN's optical permittivity. G₀W₀ gives only the slope of the host's gap, on r²SCAN's orbitals and lattice and among 4×4×4 k-points. Each relaxed cell was searched for lower electronic states, with an open shell's net spin held. A strained one starts from the unstrained structure and magnetic order, so another form may come lower under strain. Dipoles come from the stress less the perfect supercell's, averaged over the defect's own symmetry. Charged formation energies have Kumagai and Oba's correction, with r²SCAN's static permittivity and its slope in the strain. Their dipoles take the band edge's own slope, in place of the program's estimated offset.", "known_error": "Against measurements, and as a share of their mean size, HSE06 missed the volumes of 12 dopants in Si, Ge, GaAs and diamond by 20% on average, the pressure shifts of 16 levels in Si, Ge, GaAs and InP by 19%, and the traceless dipoles of 6 defects in Si and diamond by 26%, with every clear sign right. Most of those levels' shifts are largely the band's own. No other host was checked, and so no oxide or nitride.", "definitions": "Strain and stress are positive in tension. The conventional cell's a lies along x and its b in the plane of x and y, and tensors are listed as xx, yy, zz, yz, xz and xy. The elastic dipole is minus the formation energy's slope in the strain, with the atoms' chemical potentials fixed. The relaxation volume is that energy's slope in the pressure, where 1 Å³ is 6.24 meV/GPa. It's the crystal's change of volume at a fixed number of sites. An atom's listed neighbours are only its nearest, and may leave out bonds that are over about a tenth longer. A charged defect's values depend on where its electrons go, and have the Fermi level tied to the valence band's top unless they name the conduction band. Where a strain splits either edge, dipoles and slopes take its mean, while the series takes the highest valence state and the lowest conduction one. Under biaxial strain the crystal is a film on the named plane with a free face, and under uniaxial stress a bar along the named direction with free sides, both by linear elasticity. Slopes are for the printed orientation under each equivalent plane or direction. The series takes at each sign the one that lowers the energy most, as if the defect could turn. Each charge is oriented and turned by itself, so the difference of two charges' printed slopes needn't be a level's. The values hold only for the printed form and its copies under the host's symmetry. Any form on an unlike site or along an unlike bond wasn't strained, though it can lie close in energy and have slopes of the other sign.", "notes": ["By the search it can also take the charge +2, at which it wasn't strained.", "All the methods share a supercell and k-point that needn't have the host's symmetry. Where an unpaired electron has nearly equal orbitals to choose from, that can pick one or turn the dipole."], "host_crystal": {"space_group": "R-3c", "a_b_c_Å": {"HSE06": [4.753, 4.753, 12.98], "DD-r²SCAN": [4.719, 4.719, 12.89], "r²SCAN": [4.759, 4.759, 12.996]}, "volume_per_atom_Å3": {"HSE06": 8.46, "DD-r²SCAN": 8.29, "r²SCAN": 8.5}, "bulk_modulus_GPa": {"HSE06": 258, "DD-r²SCAN": 277, "r²SCAN": 255}, "elastic_constants_in_HSE06_GPa": {"C11": 500, "C12": 166, "C13": 121, "C14": 21, "C24": -21, "C33": 503, "C44": 150, "C56": 21, "C66": 167}, "band_gap_eV": {"HSE06": 8.17, "DD-r²SCAN": 10.51, "r²SCAN": 7.15}, "gap_under_pressure_meV_per_GPa": {"HSE06": 51.3, "DD-r²SCAN": 50.2, "r²SCAN": 49.6, "G₀W₀": 56.8}, "dipole_to_add_per_unit_charge_for_the_conduction_band_in_HSE06_eV": [17.6, 17.6, 5.3, 0.0, 0.0, 0.0]}, "states": [{"charge": 1, "net_spin_μB": 1, "structure_in_HSE06": {"point_group_within_0.04_Å": "1", "in_words": "One Cl has 3 Al at 2.14 to 2.25 Å and 1 Zn at 2.41 Å, and lies on a site of O, which in the perfect crystal has 4 neighbours at a mean 1.91 Å. One Zn has 3 O at 1.84 to 1.90 Å and 1 Cl at 2.41 Å, and lies 0.65 Å from a site of Al, which in the perfect crystal has 6 neighbours at a mean 1.91 Å. The host's other largest moves are Al by 0.33 Å. The largest moments, in μB, are 0.68 on O.", "nearest_atoms_Å": ["Cl -0.75 0.06 -0.94", "Zn 0.75 -0.06 0.94", "O 2.58 -0.08 1.14", "O -0.33 -1.56 1.23", "O -0.05 1.65 1.18", "Al -1.78 1.60 -2.01", "Al -1.80 -1.60 -0.01", "Al 0.88 -0.01 -2.49", "O 1.54 1.45 -1.25"]}, "Bader_charges_and_volumes_in_HSE06": "Cl -0.87 e and 16.6 Å³; Zn +1.34 e and 8.5 Å³; the perfect host's Al +2.59 e and 3.1 Å³; the perfect host's O -1.72 e and 12.0 Å³", "elastic_dipole_eV": {"HSE06": [25.7, 26.6, 31.8, -4.2, -3.7, 0.6], "DD-r²SCAN": [27.3, 28.4, 33.8, -4.6, -4.8, 1.1], "r²SCAN": [25.0, 24.9, 31.0, -5.1, -2.6, 0.5]}, "relaxation_volume_Å3": {"HSE06": 17.5, "DD-r²SCAN": 17.4, "r²SCAN": 17.0}, "relaxation_volume_with_the_Fermi_level_at_the_conduction_band_Å3": {"HSE06": 25.7, "DD-r²SCAN": 25.4, "r²SCAN": 24.9}, "slopes_of_the_formation_energy": {"meV_per_%_of_biaxial_strain": {"(0 0 1)": {"HSE06": -370, "DD-r²SCAN": -395, "r²SCAN": -353}}, "meV_per_%_of_strain_under_uniaxial_stress": {"[1 0 0]": {"HSE06": -131, "DD-r²SCAN": -140, "r²SCAN": -134}, "[0 1 0]": {"HSE06": -116, "DD-r²SCAN": -118, "r²SCAN": -109}, "[1 1 0]": {"HSE06": -142, "DD-r²SCAN": -159, "r²SCAN": -129}}}}, {"charge": 0, "net_spin_μB": 0, "structure_in_HSE06": {"point_group_within_0.1_Å": "1", "in_words": "One Cl has 3 Al at 2.13 to 2.23 Å and 1 Zn at 2.34 Å, and lies on a site of O, which in the perfect crystal has 4 neighbours at a mean 1.91 Å. One Zn has 3 O at 1.86 to 1.93 Å and 1 Cl at 2.34 Å, and lies 0.41 Å from a site of Al, which in the perfect crystal has 6 neighbours at a mean 1.91 Å. The host's other largest moves are Al by 0.35 Å and Al by 0.31 Å.", "nearest_atoms_Å": ["Cl -0.82 0.03 -0.84", "Zn 0.82 -0.03 0.84", "O 2.61 -0.10 1.32", "O -0.04 1.63 1.32", "O -0.30 -1.52 1.37", "Al -1.77 1.62 -1.88", "Al -1.79 -1.60 0.14", "Al 0.91 0.05 -2.25"]}, "Bader_charges_and_volumes_in_HSE06": "Cl -0.88 e and 16.3 Å³; Zn +1.36 e and 8.2 Å³", "elastic_dipole_eV": {"HSE06": [26.3, 27.3, 24.2, -7.3, -2.3, 1.2], "DD-r²SCAN": [27.8, 28.7, 25.5, -7.7, -2.4, 1.2], "r²SCAN": [25.9, 27.0, 23.9, -7.2, -2.4, 1.2]}, "relaxation_volume_Å3": {"HSE06": 16.1, "DD-r²SCAN": 15.8, "r²SCAN": 16.0}, "slopes_of_the_formation_energy": {"meV_per_%_of_biaxial_strain": {"(0 0 1)": {"HSE06": -418, "DD-r²SCAN": -443, "r²SCAN": -416}}, "meV_per_%_of_strain_under_uniaxial_stress": {"[1 0 0]": {"HSE06": -154, "DD-r²SCAN": -165, "r²SCAN": -154}, "[0 1 0]": {"HSE06": -126, "DD-r²SCAN": -134, "r²SCAN": -126}, "[1 1 0]": {"HSE06": -160, "DD-r²SCAN": -169, "r²SCAN": -161}}}}], "levels": [{"transition": "(+1/0)", "above_the_valence_band_eV": {"HSE06": 0.79, "DD-r²SCAN": 1.8, "r²SCAN": 0.18}, "growth_of_its_distance_from_the_valence_band_meV_per_GPa": {"HSE06": -9, "DD-r²SCAN": -10, "r²SCAN": -6}, "growth_of_its_distance_from_the_conduction_band_meV_per_GPa": {"HSE06": 60, "DD-r²SCAN": 60, "r²SCAN": 56}}], "agreement_of_the_methods": "Each of the defect's volumes and slopes has 3 methods. Of the 13 that aren't close to zero, they agree on every sign, and their range is a median 7% of the largest size. They agree on the order of the charges' volumes.", "series_in_HSE06": {"hydrostatic_pressure": {"volume_change_%": [-1.5, 0.0, 1.5], "pressure_GPa": [3.99, 0.0, -3.74], "band_gap_eV": [8.369, 8.17, 7.973], "charge_+1": {"change_in_formation_energy_meV": [426, 0, -419], "the_same_at_the_conduction_band_meV": [625, 0, -616], "mean_distance_from_Cl_to_its_3_nearest_Al_Å": [2.171, 2.184, 2.197], "mean_distance_from_Zn_to_its_3_nearest_O_Å": [1.863, 1.869, 1.875]}, "charge_0": {"change_in_formation_energy_meV": [392, 0, -384], "mean_distance_from_Cl_to_its_3_nearest_Al_Å": [2.153, 2.165, 2.178], "mean_distance_from_Zn_to_its_3_nearest_O_Å": [1.897, 1.905, 1.912]}, "(+1/0)_above_the_valence_band_eV": [0.759, 0.793, 0.828]}, "biaxial_strain_on_(0 0 1)": {"strain_%": [-2.0, -1.0, 0.0, 1.0, 2.0], "stress_GPa": [-13.01, -6.29, 0.0, 5.88, 11.37], "volume_change_per_unit_strain": 1.52, "band_gap_eV": [8.594, 8.408, 8.17, 7.843, 7.519], "rise_of_the_valence_top_beyond_its_mean_slope_meV": [222, 88, 0, -2, -6], "charge_+1": {"change_in_formation_energy_meV": [966, 459, 0, -369, -737], "the_same_at_the_conduction_band_meV": [1390, 697, 0, -696, -1388], "mean_distance_from_Cl_to_its_3_nearest_Al_Å": [2.16, 2.172, 2.184, 2.196, 2.209], "mean_distance_from_Zn_to_its_3_nearest_O_Å": [1.848, 1.857, 1.869, 1.882, 1.896]}, "charge_0": {"change_in_formation_energy_meV": [851, 422, 0, -415, -823], "mean_distance_from_Cl_to_its_3_nearest_Al_Å": [2.14, 2.153, 2.165, 2.178, 2.192], "mean_distance_from_Zn_to_its_3_nearest_O_Å": [1.883, 1.894, 1.905, 1.917, 1.929]}, "(+1/0)_above_the_valence_band_eV": [0.677, 0.756, 0.793, 0.747, 0.706]}, "uniaxial_stress_along_[1 0 0]_unless_another_is_named": {"strain_%": [-1.0, 0.0, 1.0], "stress_GPa": [-4.3, 0.0, 4.23], "volume_change_per_unit_strain": 0.53, "band_gap_eV": [8.242, 8.17, 8.053], "rise_of_the_valence_top_beyond_its_mean_slope_meV": [40, 0, 0], "charge_+1": {"direction": ["[0 1 0]", null, "[1 1 0]"], "change_in_formation_energy_meV": [155, 0, -143], "the_same_at_the_conduction_band_meV": [227, 0, -260], "mean_distance_from_Cl_to_its_3_nearest_Al_Å": [2.182, 2.184, 2.191], "mean_distance_from_Zn_to_its_3_nearest_O_Å": [1.866, 1.869, 1.872]}, "charge_0": {"direction": ["[0 1 0]", null, "[1 1 0]"], "change_in_formation_energy_meV": [126, 0, -160], "mean_distance_from_Cl_to_its_3_nearest_Al_Å": [2.163, 2.165, 2.172], "mean_distance_from_Zn_to_its_3_nearest_O_Å": [1.9, 1.905, 1.906]}, "(+1/0)_above_the_valence_band_eV": [0.764, 0.793, 0.776]}}, "run_times": ["HSE06 relaxation and search for lower states of the perfect supercell, in the DFT code (190 atoms): 35 s on one H200.", "HSE06 relaxation and search for lower states, in the DFT code, 2 runs (190 atoms): 30 to 34 s each on one H100.", "HSE06 relaxations and searches for lower states under strain of the perfect supercell, in the DFT code (190 atoms): 43 s on one H100.", "HSE06 relaxations and searches for lower states under strain of the perfect supercell, in the DFT code, 3 runs (190 atoms): 38 to 74 s each on one H200.", "HSE06 relaxations and searches for lower states under strain, in the DFT code, 2 runs (190 atoms): 167 to 181 s each on one H100.", "DD-r²SCAN relaxation and search for lower states of the perfect supercell, in the DFT code (190 atoms): 36 s on one H200.", "DD-r²SCAN relaxation and search for lower states, in the DFT code, 2 runs (190 atoms): 42 s each on one H100.", "r²SCAN relaxation and search for lower states of the perfect supercell, in the DFT code (190 atoms): 118 s on 8 vCPUs (AMD EPYC).", "r²SCAN relaxation and search for lower states, in the DFT code, 2 runs (190 atoms): 124 to 257 s each on 8 vCPUs (AMD EPYC 9755)."]}